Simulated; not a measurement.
{"material": "P2₁/m HfTe₃(10-1) on F-43m BN(110)", "family": "metals on semiconductors and insulators", "design": {"substrate": "BN F-43m", "film": "HfTe3", "fit": 1}, "method": "One abrupt interface between two stoichiometric slabs in vacuum, at 0 K, with the film strained to the substrate. Indices are on the axes of each space group's standard setting. Each crystal was relaxed beforehand in r²SCAN+rVV10 in VASP. The learned potential PET-MAD ranked its faces and endings, and with D3 chose the arrangement, and but for magnetic metals and some other magnets set the film's thinning and inner displacements and each slab's far face, which DFT holds as they are. r²SCAN+rVV10 in our DFT code (PAW, 480 eV, dipole correction) relaxed up to 6 Å on each side of the interface, and the same atoms of each slab alone, for up to three pairs of endings. The values are those of the pair with the highest work of separation less the cost of its two cuts, which is the potential's less what the bare slabs gain in DFT. Band edges are those of the unstrained bulk crystals in HSE06, plus any spin–orbit shift from r²SCAN in VASP, lined up by the atoms' potentials in each slab's middle, and followed to the interface along any field there.", "check_against_measurements": {"summary": "The barriers were compared with published measurements on 249 pairs, whatever face was measured and with a pair's two barriers related by its measured gap, and were 0.45 eV off for electrons and 0.53 for holes (root mean square), with the largest misses on wide gaps. Their differences between two substrates under one metal beat predicting none, though for electrons only narrowly without the gaps of over 5 eV, but those between two metals on one substrate didn't: they were 0.44 eV off against 0.38, though 70% of those measured at 0.2 eV or more had the right sign. The works were compared with those of 62 pairs, mostly from liquid drops on ceramics or glass and then raised by 28% (the median by which the solid metals' calculated surface energies exceed their liquids' measured surface tensions), and were 0.76 J/m² too high on average, most of all on nitrides, SiC and diamond, and their differences were worse than predicting none (1.04 against 0.54 J/m²). The dipole is unchecked. Where two metals' barriers were calculated to differ by 0.65 eV or more, the measured difference was typically a third of that, so a ranking of metals is the calculation's, and may not hold in real contacts. The 25 electron barriers that were calculated at 0.6 eV or less, with 1.5 eV or more for holes, were 0.5 eV too low on average. About a fifth of the library was added after this comparison: most of its magnets, ordered alloys and semimetals, every crystal of over 24 atoms, and those with Pr, Nd or a noble gas. Eleven electron barriers with those metals, seven of them Cr's, were then 0.77 eV off, or 0.43 without Cr on BN, which was 2.2 eV too low. Three more were stopped unfinished.", "properties": {"electron barrier": {"bar": "missed, with an error in a change of substrate of 0.63 eV, against a bar of 0.40 and 1.31 for predicting no change", "least_change_taken_as_resolved": "0.65 eV"}, "hole barrier": {"bar": "missed, with an error in a change of substrate of 0.80 eV, against a bar of 0.40 and 1.71 for predicting no change", "least_change_taken_as_resolved": "0.8 eV"}}, "failed": {"a barrier's change between two metals on one substrate": "an error of 0.44 eV, against a bar of 0.40 and 0.38 for predicting no change", "work of separation": "an error in a change of 1.04 J/m², against a bar of 0.45 and 0.54 for predicting no change"}}, "known_limit": "Against measurements of liquid metals on crystals with a gap, this method's works of separation did worse than predicting no change. They are those of ideal, clean faces, and can be many times the measured ones, above all on diamond, SiC and nitrides. Our DFT code often warns that a k-mesh, which is shifted off Γ, lacks the crystal's symmetry. For 107 bulk crystals with that warning, the HSE06 gaps were within 0.1 eV of VASP's. Its effect on the slabs is untested.", "warnings": ["Nothing tests how far the two crystals would react in time, or whether this interface could be grown. Other faces, endings or oxygen contents can give very different values."], "substrate": {"formula": "BN", "space_group": "F-43m", "lattice_lengths_A": [3.611, 3.611, 3.611], "face": "(110)", "cells_in_the_ending": 1, "outer_planes_before_relaxing": "BN, BN at 1.3 Å, BN at 2.6 Å", "on_the_relaxed_bare_face": "each element's outermost atom lies at a depth of 0.0 Å for N and 0.2 Å for B", "hse06_gap_eV": 5.79, "r2scan_rvv10_gap_without_spin_orbit_coupling_eV": 4.96, "spin_orbit_coupling_included": false, "bare_ionisation_energy_eV": 7.94, "bare_electron_affinity_eV": 2.15}, "film": {"formula": "HfTe3", "space_group": "P2_1/m", "lattice_lengths_A": [5.902, 3.93, 10.174], "face": "(10-1)", "cells_in_the_ending": 1, "outer_planes_before_relaxing": "Te₃, Hf at 0.9 Å, Hf at 2.2 Å, Te₃ at 2.9 Å", "on_the_relaxed_bare_face": "each element's outermost atom lies at a depth of 0.0 Å for Te and 1.1 Å for Hf", "note": "The lattice lengths are the unstrained crystal's, and the bare levels the strained film's.", "bare_work_function_eV": 4.65}, "fit": "2 cells of HfTe₃(10-1) on 9 of BN(110), with [010] along [1-1-4], in 83.0 Å² and 246 atoms; the film is strained by −1.8% and −2.6% in the plane and +1.2% along its normal", "values": {"electron_barrier_eV": 2.46, "hole_barrier_eV": 3.33, "work_of_separation_J_per_m2": 0.38, "shortest_distance_across_A": 3.05, "interface_dipole_eV": 0.04}, "standard_errors": {}, "definitions": {"electron_barrier_eV": "The substrate's conduction edge less the Fermi level.", "hole_barrier_eV": "The Fermi level less the substrate's valence edge.", "work_of_separation_J_per_m2": "The energy to part the interface into two relaxed slabs, with the film still strained.", "shortest_distance_across_A": "The shortest distance between an atom of the substrate and one of the film.", "interface_dipole_eV": "How far joining raises the film's levels against the substrate's, from where a common vacuum level puts them."}, "search": ["the learned potential PET-MAD, with D3's dispersion, relaxed 64 placings of 2 pairs of endings, and has a work of separation of 0.42 J/m² for this one", "BN ends, before relaxing and in one cell of its face, in BN, BN at 1.3 Å, BN at 2.6 Å", "HfTe₃ ends, before relaxing and in one cell of its face, in Te₃, Hf at 0.9 Å, Hf at 2.2 Å, Te₃ at 2.9 Å"], "other_endings": ["in the same DFT with HfTe₃ ending in Te, Hf at 2.0 Å, Te₂ at 2.7 Å (the cut goes through a plane of Te₃, and leaves it partly filled, with Te), which ranks 0.25 J/m² behind: electron barrier 2.76 eV, hole barrier 3.03 eV, dipole −0.35 eV and work of separation 0.20 J/m², with a bare work function of 4.56 eV for HfTe₃ and Te–B nearest across (its joined cell's furthest atom, of Te, moved 0.91 Å)"], "bonding": "shortest distance across 3.05 Å (Te–N, the film's atom first); contacts within 1.17 times their covalent radii and 0.7 Å of both atoms' shortest: none", "structure": {"cell_A": [[2.553, 7.221, 0.0], [-10.212, 3.611, 0.0], [0.0, 0.0, 43.2]], "symbols": "B N B N B N B N B N B N B N B N B N B N B N B N B N B N B N B N B N B N B N B N B N B N B N B N B N B N B N B N B N B N B N B N B N B N B N B N B N B N B N B N B N B N B N B N B N B N B N B N B N B N B N B N B N B N B N B N B N B N B N B N B N B N B N B N B N B N B N B N B N B N B N B N B N B N B N B N B N B N B N B N B N B N B N B N B N B N B N B N B N B N B N B N B N B N B N B N B N B N B N Te Te Te Hf Hf Te Te Te Te Te Te Hf Hf Te Te Te Te Te Te Hf Hf Te Te Te Te Te Te Hf Hf Te Te Te Te Te Te Hf Hf Te Te Te Te Te Te Hf Hf Te Te Te", "substrate_atoms": 198, "positions_from_the_learned_potential_A": [[-7.66, 7.03, 7.11], [-6.38, 6.38, 6.89], [-6.38, 5.41, 8.12], [-7.66, 4.53, 8.13], [-7.66, 3.61, 9.46], [-6.38, 6.32, 9.44], [-6.38, 5.42, 10.71], [-7.66, 4.51, 10.71], [-7.66, 7.22, 11.99], [-6.38, 6.32, 11.99], [-6.38, 5.42, 13.26], [-7.66, 4.51, 13.26], [-7.66, 3.61, 14.54], [-6.38, 6.32, 14.54], [-6.38, 5.42, 15.82], [-7.66, 4.51, 15.82], [-7.66, 3.61, 17.06], [-6.38, 6.32, 17.09], [-6.38, 5.42, 18.39], [-7.66, 4.55, 18.4], [-7.65, 3.44, 19.41], [-6.39, 6.38, 19.64], [-7.66, 10.64, 7.11], [-6.38, 9.99, 6.89], [-6.38, 9.02, 8.12], [-7.66, 8.14, 8.13], [-7.66, 7.22, 9.46], [-6.38, 9.93, 9.44], [-6.38, 9.03, 10.71], [-7.66, 8.12, 10.71], [-10.21, 3.61, 11.99], [-6.38, 9.93, 11.99], [-6.38, 9.03, 13.26], [-7.66, 8.12, 13.26], [-7.66, 7.22, 14.54], [-6.38, 9.93, 14.54], [-6.38, 9.03, 15.82], [-7.66, 8.12, 15.82], [-7.66, 7.21, 17.06], [-6.39, 9.93, 17.09], [-6.38, 9.02, 18.39], [-7.66, 8.15, 18.39], [-7.67, 7.05, 19.41], [-6.38, 10.0, 19.63], [-5.11, 7.03, 7.11], [-3.83, 6.38, 6.89], [-3.83, 5.41, 8.12], [-5.11, 4.53, 8.13], [-5.11, 3.61, 9.46], [-3.83, 6.32, 9.44], [-3.83, 5.42, 10.71], [-5.11, 4.51, 10.71], [-5.11, 7.22, 11.99], [-3.83, 6.32, 11.99], [-3.83, 5.42, 13.26], [-5.11, 4.51, 13.26], [-5.11, 3.61, 14.54], [-3.83, 6.32, 14.54], [-3.83, 5.42, 15.82], [-5.11, 4.51, 15.82], [-5.11, 3.61, 17.06], [-3.83, 6.32, 17.09], [-3.83, 5.42, 18.4], [-5.11, 4.54, 18.4], [-5.1, 3.42, 19.41], [-3.84, 6.38, 19.63], [-7.66, 3.42, 7.11], [-6.38, 2.76, 6.89], [-3.83, 9.02, 8.12], [-5.11, 8.14, 8.13], [-5.11, 7.22, 9.46], [-6.38, 2.71, 9.44], [-3.83, 9.03, 10.71], [-5.11, 8.12, 10.71], [-7.66, 3.61, 11.99], [-6.38, 2.71, 11.99], [-3.83, 9.03, 13.26], [-5.11, 8.12, 13.26], [-5.11, 7.22, 14.54], [-6.38, 2.71, 14.54], [-3.83, 9.03, 15.82], [-5.11, 8.12, 15.82], [-5.11, 7.21, 17.06], [-6.38, 2.7, 17.09], [-3.82, 9.02, 18.4], [-5.11, 8.15, 18.39], [-5.1, 7.04, 19.41], [-6.38, 2.77, 19.64], [-2.55, 7.03, 7.11], [-1.28, 6.38, 6.89], [-1.28, 5.41, 8.12], [-2.55, 4.53, 8.13], [-2.55, 3.61, 9.46], [-1.28, 6.32, 9.44], [-1.28, 5.42, 10.71], [-2.55, 4.51, 10.71], [-2.55, 7.22, 11.99], [-1.28, 6.32, 11.99], [-1.28, 5.42, 13.26], [-2.55, 4.51, 13.26], [-2.55, 3.61, 14.54], [-1.28, 6.32, 14.54], [-1.28, 5.42, 15.82], [-2.55, 4.51, 15.82], [-2.56, 3.6, 17.07], [-1.27, 6.32, 17.08], [-1.28, 5.42, 18.39], [-2.56, 4.54, 18.39], [-2.56, 3.43, 19.43], [-1.27, 6.36, 19.63], [-5.11, 3.42, 7.11], [-3.83, 2.76, 6.89], [-3.83, 1.8, 8.12], [-2.55, 8.14, 8.13], [-2.55, 7.22, 9.46], [-3.83, 2.71, 9.44], [-3.83, 1.81, 10.71], [-2.55, 8.12, 10.71], [-5.11, 3.61, 11.99], [-3.83, 2.71, 11.99], [-3.83, 1.81, 13.26], [-2.55, 8.12, 13.26], [-2.55, 7.22, 14.54], [-3.83, 2.71, 14.54], [-3.83, 1.81, 15.82], [-2.55, 8.12, 15.82], [-2.55, 7.22, 17.07], [-3.83, 2.71, 17.08], [-3.83, 1.81, 18.39], [-2.55, 8.14, 18.4], [-2.55, 7.04, 19.44], [-3.83, 2.76, 19.61], [-0.0, 3.42, 7.11], [-8.94, 6.38, 6.89], [-8.94, 5.41, 8.12], [-0.0, 0.92, 8.13], [-7.66, 10.83, 9.46], [-8.94, 6.32, 9.44], [-8.94, 5.42, 10.71], [0.0, 0.9, 10.71], [0.0, 3.61, 11.99], [-8.94, 6.32, 11.99], [-8.94, 5.42, 13.26], [0.0, 0.9, 13.26], [-7.66, 10.83, 14.54], [-8.94, 6.32, 14.54], [-8.94, 5.42, 15.82], [0.0, 0.9, 15.82], [2.55, 7.22, 17.06], [-8.94, 6.32, 17.09], [-8.94, 5.42, 18.4], [0.0, 0.93, 18.39], [-7.67, 10.66, 19.41], [-8.94, 6.38, 19.64], [-0.0, 7.03, 7.11], [1.28, 6.38, 6.89], [1.28, 5.41, 8.12], [-0.0, 4.53, 8.13], [0.0, 3.61, 9.46], [1.28, 6.32, 9.44], [1.28, 5.42, 10.71], [0.0, 4.51, 10.71], [0.0, 7.22, 11.99], [1.28, 6.32, 11.99], [1.28, 5.42, 13.26], [0.0, 4.51, 13.26], [0.0, 3.61, 14.54], [1.28, 6.32, 14.54], [1.28, 5.42, 15.82], [0.0, 4.51, 15.82], [-0.0, 3.61, 17.07], [1.28, 6.32, 17.09], [1.27, 5.42, 18.39], [-0.0, 4.53, 18.39], [-0.0, 3.43, 19.42], [1.28, 6.38, 19.64], [-2.55, 3.42, 7.11], [-1.28, 2.76, 6.89], [-1.28, 1.8, 8.12], [-2.55, 0.92, 8.13], [0.0, 7.22, 9.46], [-1.28, 2.71, 9.44], [-1.28, 1.81, 10.71], [0.0, 8.12, 10.71], [-2.55, 3.61, 11.99], [-1.28, 2.71, 11.99], [-1.28, 1.81, 13.26], [-2.55, 0.9, 13.26], [0.0, 7.22, 14.54], [-1.28, 2.71, 14.54], [-1.28, 1.81, 15.82], [-2.55, 0.9, 15.82], [0.0, 7.22, 17.06], [-1.28, 2.71, 17.09], [-1.28, 1.8, 18.4], [-2.56, 0.93, 18.39], [-0.01, 7.03, 19.41], [-1.28, 2.77, 19.64], [-8.43, 8.12, 36.31], [-0.44, 7.33, 36.05], [-4.83, 6.85, 36.29], [-6.02, 9.3, 35.24], [-0.21, 5.22, 34.06], [-1.6, 7.74, 33.54], [-5.44, 7.07, 33.47], [-7.92, 9.98, 33.09], [-0.34, 5.25, 30.94], [-2.69, 8.13, 30.65], [-6.67, 7.51, 30.68], [2.19, 6.39, 30.04], [-2.41, 5.99, 28.68], [-3.76, 8.48, 28.04], [-7.74, 7.86, 28.06], [0.12, 7.13, 27.78], [-2.53, 6.03, 25.62], [-5.05, 8.95, 25.25], [1.33, 4.67, 25.17], [-0.04, 7.18, 24.59], [-4.46, 6.73, 23.49], [-5.72, 9.19, 22.51], [0.25, 5.06, 22.63], [-2.06, 7.92, 22.47], [-9.71, 4.51, 36.31], [-1.71, 3.72, 36.05], [-6.1, 3.24, 36.29], [-7.29, 5.69, 35.24], [-1.49, 1.61, 34.06], [-2.87, 4.13, 33.54], [-6.72, 3.46, 33.47], [-9.2, 6.37, 33.09], [-1.61, 1.64, 30.94], [-3.96, 4.52, 30.65], [-7.95, 3.9, 30.68], [0.92, 2.78, 30.04], [-3.69, 2.38, 28.68], [-5.04, 4.87, 28.04], [-9.01, 4.25, 28.06], [-1.16, 3.52, 27.78], [-3.81, 2.42, 25.61], [-6.38, 5.35, 25.2], [0.04, 1.04, 25.19], [-1.3, 3.56, 24.62], [-5.76, 3.11, 23.47], [-6.86, 5.57, 22.38], [-0.97, 1.45, 22.62], [-3.28, 4.29, 22.53]], "relaxed_positions_A": [[-7.66, 7.03, 7.11], [-6.38, 6.38, 6.89], [-6.38, 5.41, 8.12], [-7.66, 4.53, 8.13], [-7.66, 3.61, 9.46], [-6.38, 6.32, 9.44], [-6.38, 5.42, 10.71], [-7.66, 4.51, 10.71], [-7.66, 7.22, 11.99], [-6.38, 6.32, 11.99], [-6.38, 5.42, 13.26], [-7.66, 4.51, 13.26], [-7.66, 3.61, 14.54], [-6.38, 6.32, 14.54], [-6.38, 5.42, 15.82], [-7.66, 4.51, 15.82], [-7.66, 3.6, 17.07], [-6.38, 6.31, 17.09], [-6.38, 5.4, 18.41], [-7.66, 4.53, 18.4], [-7.65, 3.43, 19.42], [-6.39, 6.37, 19.63], [-7.66, 10.64, 7.11], [-6.38, 9.99, 6.89], [-6.38, 9.02, 8.12], [-7.66, 8.14, 8.13], [-7.66, 7.22, 9.46], [-6.38, 9.93, 9.44], [-6.38, 9.03, 10.71], [-7.66, 8.12, 10.71], [-10.21, 3.61, 11.99], [-6.38, 9.93, 11.99], [-6.38, 9.03, 13.26], [-7.66, 8.12, 13.26], [-7.66, 7.22, 14.54], [-6.38, 9.93, 14.54], [-6.38, 9.03, 15.82], [-7.66, 8.12, 15.82], [-7.66, 7.21, 17.07], [-6.38, 9.92, 17.09], [-6.38, 9.01, 18.42], [-7.66, 8.14, 18.39], [-7.66, 7.04, 19.42], [-6.38, 9.99, 19.64], [-5.11, 7.03, 7.11], [-3.83, 6.38, 6.89], [-3.83, 5.41, 8.12], [-5.11, 4.53, 8.13], [-5.11, 3.61, 9.46], [-3.83, 6.32, 9.44], [-3.83, 5.42, 10.71], [-5.11, 4.51, 10.71], [-5.11, 7.22, 11.99], [-3.83, 6.32, 11.99], [-3.83, 5.42, 13.26], [-5.11, 4.51, 13.26], [-5.11, 3.61, 14.54], [-3.83, 6.32, 14.54], [-3.83, 5.42, 15.82], [-5.11, 4.51, 15.82], [-5.1, 3.6, 17.07], [-3.83, 6.31, 17.09], [-3.83, 5.41, 18.42], [-5.1, 4.53, 18.4], [-5.1, 3.42, 19.43], [-3.84, 6.37, 19.64], [-7.66, 3.42, 7.11], [-6.38, 2.76, 6.89], [-3.83, 9.02, 8.12], [-5.11, 8.14, 8.13], [-5.11, 7.22, 9.46], [-6.38, 2.71, 9.44], [-3.83, 9.03, 10.71], [-5.11, 8.12, 10.71], [-7.66, 3.61, 11.99], [-6.38, 2.71, 11.99], [-3.83, 9.03, 13.26], [-5.11, 8.12, 13.26], [-5.11, 7.22, 14.54], [-6.38, 2.71, 14.54], [-3.83, 9.03, 15.82], [-5.11, 8.12, 15.82], [-5.11, 7.21, 17.08], [-6.38, 2.7, 17.09], [-3.82, 9.01, 18.42], [-5.11, 8.14, 18.4], [-5.1, 7.04, 19.43], [-6.38, 2.77, 19.64], [-2.55, 7.03, 7.11], [-1.28, 6.38, 6.89], [-1.28, 5.41, 8.12], [-2.55, 4.53, 8.13], [-2.55, 3.61, 9.46], [-1.28, 6.32, 9.44], [-1.28, 5.42, 10.71], [-2.55, 4.51, 10.71], [-2.55, 7.22, 11.99], [-1.28, 6.32, 11.99], [-1.28, 5.42, 13.26], [-2.55, 4.51, 13.26], [-2.55, 3.61, 14.54], [-1.28, 6.32, 14.54], [-1.28, 5.42, 15.82], [-2.55, 4.51, 15.82], [-2.56, 3.6, 17.08], [-1.27, 6.31, 17.08], [-1.28, 5.4, 18.42], [-2.56, 4.53, 18.4], [-2.56, 3.44, 19.46], [-1.27, 6.35, 19.62], [-5.11, 3.42, 7.11], [-3.83, 2.76, 6.89], [-3.83, 1.8, 8.12], [-2.55, 8.14, 8.13], [-2.55, 7.22, 9.46], [-3.83, 2.71, 9.44], [-3.83, 1.81, 10.71], [-2.55, 8.12, 10.71], [-5.11, 3.61, 11.99], [-3.83, 2.71, 11.99], [-3.83, 1.81, 13.26], [-2.55, 8.12, 13.26], [-2.55, 7.22, 14.54], [-3.83, 2.71, 14.54], [-3.83, 1.81, 15.82], [-2.55, 8.12, 15.82], [-2.55, 7.21, 17.08], [-3.83, 2.7, 17.08], [-3.83, 1.78, 18.41], [-2.56, 8.13, 18.4], [-2.55, 7.05, 19.49], [-3.83, 2.74, 19.6], [-0.0, 3.42, 7.11], [-8.94, 6.38, 6.89], [-8.94, 5.41, 8.12], [-0.0, 0.92, 8.13], [-7.66, 10.83, 9.46], [-8.94, 6.32, 9.44], [-8.94, 5.42, 10.71], [0.0, 0.9, 10.71], [0.0, 3.61, 11.99], [-8.94, 6.32, 11.99], [-8.94, 5.42, 13.26], [0.0, 0.9, 13.26], [-7.66, 10.83, 14.54], [-8.94, 6.32, 14.54], [-8.94, 5.42, 15.82], [0.0, 0.9, 15.82], [2.55, 7.21, 17.08], [-8.93, 6.31, 17.09], [-8.94, 5.4, 18.42], [-0.0, 0.92, 18.4], [-7.66, 10.65, 19.43], [-8.93, 6.37, 19.63], [-0.0, 7.03, 7.11], [1.28, 6.38, 6.89], [1.28, 5.41, 8.12], [-0.0, 4.53, 8.13], [0.0, 3.61, 9.46], [1.28, 6.32, 9.44], [1.28, 5.42, 10.71], [0.0, 4.51, 10.71], [0.0, 7.22, 11.99], [1.28, 6.32, 11.99], [1.28, 5.42, 13.26], [0.0, 4.51, 13.26], [0.0, 3.61, 14.54], [1.28, 6.32, 14.54], [1.28, 5.42, 15.82], [0.0, 4.51, 15.82], [0.0, 3.6, 17.07], [1.28, 6.31, 17.08], [1.27, 5.4, 18.42], [0.0, 4.52, 18.39], [0.0, 3.43, 19.44], [1.28, 6.37, 19.63], [-2.55, 3.42, 7.11], [-1.28, 2.76, 6.89], [-1.28, 1.8, 8.12], [-2.55, 0.92, 8.13], [0.0, 7.22, 9.46], [-1.28, 2.71, 9.44], [-1.28, 1.81, 10.71], [0.0, 8.12, 10.71], [-2.55, 3.61, 11.99], [-1.28, 2.71, 11.99], [-1.28, 1.81, 13.26], [-2.55, 0.9, 13.26], [0.0, 7.22, 14.54], [-1.28, 2.71, 14.54], [-1.28, 1.81, 15.82], [-2.55, 0.9, 15.82], [0.0, 7.21, 17.07], [-1.28, 2.7, 17.09], [-1.28, 1.8, 18.42], [-2.55, 0.91, 18.4], [-0.0, 7.02, 19.42], [-1.28, 2.76, 19.64], [-8.39, 8.04, 36.42], [-0.4, 7.24, 36.16], [-4.79, 6.77, 36.4], [-5.98, 9.22, 35.36], [-0.17, 5.13, 34.17], [-1.56, 7.66, 33.65], [-5.4, 6.99, 33.58], [-7.88, 9.89, 33.2], [-0.29, 5.17, 31.05], [-2.65, 8.05, 30.76], [-6.63, 7.43, 30.79], [2.23, 6.31, 30.15], [-2.37, 5.91, 28.79], [-3.72, 8.4, 28.15], [-7.7, 7.78, 28.17], [0.16, 7.04, 27.89], [-2.51, 5.96, 25.69], [-5.05, 8.88, 25.27], [1.31, 4.59, 25.22], [-0.05, 7.11, 24.68], [-4.43, 6.65, 23.54], [-5.73, 9.15, 22.58], [0.22, 4.99, 22.7], [-2.09, 7.87, 22.44], [-9.67, 4.43, 36.42], [-1.67, 3.63, 36.16], [-6.06, 3.16, 36.4], [-7.25, 5.61, 35.36], [-1.45, 1.52, 34.17], [-2.83, 4.04, 33.65], [-6.68, 3.37, 33.58], [-9.16, 6.28, 33.2], [-1.57, 1.56, 31.05], [-3.92, 4.44, 30.76], [-7.91, 3.82, 30.79], [0.96, 2.7, 30.15], [-3.65, 2.3, 28.79], [-5.0, 4.78, 28.15], [-8.97, 4.17, 28.17], [-1.12, 3.43, 27.89], [-3.8, 2.35, 25.68], [-6.36, 5.28, 25.25], [0.02, 0.97, 25.23], [-1.31, 3.5, 24.71], [-5.72, 3.04, 23.53], [-6.93, 5.54, 22.52], [-0.99, 1.38, 22.7], [-3.29, 4.24, 22.5]], "largest_force_eV_per_A": 0.175}, "run_times": ["structure search with the learned potential PET-MAD and D3 (246 atoms): 1,666 s on 16 vCPUs (AMD EPYC).", "r²SCAN+rVV10 potentials and edges of a bulk crystal in our DFT code (2 atoms): 5 s on 16 vCPUs (AMD EPYC).", "HSE06 band edges of a bulk crystal in our DFT code (2 atoms): 6 s on 16 vCPUs (AMD EPYC).", "r²SCAN+rVV10 relaxation of a slab in our DFT code, 5 runs (48 to 246 atoms): 122 to 1,486 s each on 16 vCPUs (AMD EPYC, Intel Xeon).", "r²SCAN+rVV10 single point of a slab in our DFT code, 5 runs (48 to 246 atoms): 69 to 476 s each on 16 vCPUs (AMD EPYC, Intel Xeon)."]}